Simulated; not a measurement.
{"material": "C2/c YNbO₄(010) on Cmc2₁ Zn₂PN₃(100)", "family": "junctions of semiconductors and insulators", "design": {"substrate": "Zn2PN3", "film": "YNbO4", "fit": 1}, "method": "One abrupt interface between two stoichiometric slabs in vacuum, at 0 K, with the film strained to the substrate. Indices are on the axes of each space group's standard setting. Each crystal was relaxed beforehand in r²SCAN+rVV10 in VASP. The learned potential PET-MAD ranked its faces and endings, and with D3 chose the arrangement, and but for magnetic metals and some other magnets set the film's thinning and inner displacements and each slab's far face, which DFT holds as they are. r²SCAN+rVV10 in our DFT code (PAW, 480 eV, dipole correction) relaxed up to 6 Å on each side of the interface, and the same atoms of each slab alone, for up to three pairs of endings. The values are those of the pair with the highest work of separation less the cost of its two cuts, which is the potential's less what the bare slabs gain in DFT. Band edges are those of the unstrained bulk crystals in HSE06, plus any spin–orbit shift from r²SCAN in VASP, lined up by the atoms' potentials in each slab's middle, and followed to the interface along any field there.", "check_against_measurements": {"summary": "The valence offsets were compared with published measurements on 103 pairs, whatever face was measured, and the conduction offsets on 40, many of them derived from measured gaps. They were 0.91 and 0.93 eV off (root mean square). Half of the valence offsets were within 0.38 eV, but 19 missed by over 1 eV, and the worst by 3.9 eV. Sorted afterwards, those with a face that is said to be made neutral by a partly filled plane, or with a warning of a field, did no better than predicting no change, and those with a gap of over 6 eV were about 1.2 eV off. The work and the dipole are unchecked. About a fifth of the library was added after this comparison: most of its magnets, ordered alloys and semimetals, every crystal of over 24 atoms, and those with Pr, Nd or a noble gas.", "properties": {"valence offset": {"bar": "missed, with a mean error in a change of 0.92 eV, against a bar of 0.35 and 1.76 for predicting no change", "least_change_taken_as_resolved": "0.95 eV"}, "conduction offset": {"bar": "missed, with a mean error in a change of 0.70 eV, against a bar of 0.35 and 1.42 for predicting no change", "least_change_taken_as_resolved": "0.95 eV"}}}, "known_limit": "Our DFT code often warns that a k-mesh, which is shifted off Γ, lacks the crystal's symmetry. For 107 bulk crystals with that warning, the HSE06 gaps were within 0.1 eV of VASP's. Its effect on the slabs is untested.", "warnings": ["Nothing tests how far the two crystals would react in time, or whether this interface could be grown. Other faces, endings or oxygen contents can give very different values."], "substrate": {"formula": "Zn2PN3", "space_group": "Cmc2_1", "lattice_lengths_A": [9.309, 5.438, 4.92], "face": "(100)", "cells_in_the_ending": 1, "outer_planes_before_relaxing": "Zn₂N₂, P₂N₂ at 1.5 Å, Zn₂N₂ at 3.0 Å", "on_the_relaxed_bare_face": "each element's outermost atom lies at a depth of 0.0 Å for N, 0.1 Å for Zn and 1.3 Å for P", "hse06_gap_eV": 4.21, "r2scan_rvv10_gap_without_spin_orbit_coupling_eV": 3.13, "spin_orbit_coupling_included": true, "bare_ionisation_energy_eV": 6.08, "bare_electron_affinity_eV": 1.87}, "film": {"formula": "YNbO4", "space_group": "C2/c", "lattice_lengths_A": [7.042, 10.927, 5.073], "face": "(010)", "cells_in_the_ending": 1, "outer_planes_before_relaxing": "O₂, YNb at 1.0 Å, O₂ at 2.0 Å, O₂ at 2.7 Å", "on_the_relaxed_bare_face": "each element's outermost atom lies at a depth of 0.0 Å for O, 0.9 Å for Y and 1.0 Å for Nb", "note": "The lattice lengths are the unstrained crystal's, and the bare levels the strained film's.", "hse06_gap_eV": 5.18, "r2scan_rvv10_gap_without_spin_orbit_coupling_eV": 4.1, "spin_orbit_coupling_included": true, "bare_ionisation_energy_eV": 8.35, "bare_electron_affinity_eV": 3.16}, "fit": "1 cell of YNbO₄(010) on 1 of Zn₂PN₃(100), with [001] along [001], in 26.8 Å² and 96 atoms; the film is strained by +5.0% and −4.7% in the plane and +0.6% along its normal", "values": {"valence_offset_eV": -1.47, "conduction_offset_eV": -0.5, "work_of_separation_J_per_m2": 1.75, "shortest_distance_across_A": 1.93, "interface_dipole_eV": 0.79, "alignment": "staggered (type II), with the lower conduction edge in YNbO₄ and the higher valence edge in Zn₂PN₃"}, "standard_errors": {}, "definitions": {"valence_offset_eV": "The film's valence edge less the substrate's.", "conduction_offset_eV": "The film's conduction edge less the substrate's.", "work_of_separation_J_per_m2": "The energy to part the interface into two relaxed slabs, with the film still strained.", "shortest_distance_across_A": "The shortest distance between an atom of the substrate and one of the film.", "interface_dipole_eV": "How far joining raises the film's levels against the substrate's, from where a common vacuum level puts them."}, "search": ["the learned potential PET-MAD, with D3's dispersion, relaxed 32 placings, and has a work of separation of 1.75 J/m² for this one", "Zn₂PN₃ ends, before relaxing and in one cell of its face, in Zn₂N₂, P₂N₂ at 1.5 Å, Zn₂N₂ at 3.0 Å", "YNbO₄ ends, before relaxing and in one cell of its face, in O₂, YNb at 1.0 Å, O₂ at 2.0 Å, O₂ at 2.7 Å"], "other_endings": [], "bonding": "shortest distance across 1.93 Å (O–Zn, the film's atom first); contacts within 1.17 times their covalent radii and 0.7 Å of both atoms' shortest: O–Zn 7.5 per nm² at 1.93–1.96 Å, Nb–N 3.7 per nm² at 2.46 Å, Y–N 3.7 per nm² at 2.52 Å", "structure": {"cell_A": [[4.92, 0.0, 0.0], [0.0, 5.438, 0.0], [0.0, 0.0, 53.76]], "symbols": "Zn Zn N N P P N N N N Zn Zn Zn Zn N N P P N N N N Zn Zn Zn Zn N N P P N N N N Zn Zn Zn Zn N N P P N N N N Zn Zn O O Y Nb O O O O Nb Y O O O O Y Nb O O O O Nb Y O O O O Y Nb O O O O Nb Y O O O O Y Nb O O O O Nb Y O O", "substrate_atoms": 48, "positions_from_the_learned_potential_A": [[2.55, 3.49, 7.3], [0.09, 1.95, 7.3], [4.45, 3.79, 7.21], [1.99, 1.64, 7.21], [2.39, 0.88, 8.56], [4.85, 4.56, 8.56], [4.11, 0.65, 8.58], [1.65, 4.79, 8.58], [2.0, 1.65, 9.94], [4.46, 3.79, 9.94], [0.0, 1.85, 10.16], [2.47, 3.58, 10.16], [2.46, 0.87, 11.71], [4.92, 4.57, 11.71], [4.45, 1.07, 11.91], [1.99, 4.37, 11.91], [2.4, 3.59, 13.26], [4.86, 1.85, 13.26], [4.1, 3.36, 13.26], [1.64, 2.08, 13.26], [1.99, 4.37, 14.6], [4.45, 1.07, 14.6], [4.92, 4.57, 14.79], [2.46, 0.87, 14.79], [2.46, 3.58, 16.38], [4.92, 1.85, 16.38], [4.45, 3.79, 16.57], [1.99, 1.65, 16.57], [2.4, 0.87, 17.91], [4.86, 4.57, 17.91], [4.1, 0.64, 17.91], [1.64, 4.79, 17.91], [1.98, 1.66, 19.25], [4.44, 3.77, 19.25], [4.91, 1.85, 19.47], [2.45, 3.59, 19.47], [2.46, 0.88, 21.01], [4.91, 4.56, 21.0], [4.45, 1.04, 21.23], [1.98, 4.4, 21.24], [2.39, 3.59, 22.59], [4.86, 1.83, 22.58], [4.1, 3.35, 22.52], [1.64, 2.08, 22.52], [2.01, 4.36, 23.96], [4.47, 1.06, 23.94], [0.05, 4.56, 23.87], [2.5, 0.85, 23.97], [3.73, 2.04, 46.55], [1.57, 5.27, 46.55], [0.19, 3.65, 45.59], [2.65, 0.94, 45.56], [1.58, 2.24, 44.66], [3.73, 5.07, 44.66], [1.21, 5.01, 43.85], [4.1, 2.3, 43.85], [0.19, 0.94, 43.01], [2.66, 3.66, 42.81], [3.87, 0.05, 41.94], [1.44, 1.82, 41.94], [1.43, 4.54, 41.05], [3.88, 2.77, 41.05], [2.66, 0.93, 40.15], [0.2, 3.65, 39.97], [4.11, 4.98, 39.08], [1.2, 2.33, 39.08], [3.67, 2.33, 38.38], [1.65, 4.98, 38.38], [2.66, 3.66, 37.49], [0.2, 0.94, 37.31], [1.42, 2.77, 36.41], [3.89, 4.53, 36.41], [3.89, 1.82, 35.56], [1.42, 0.05, 35.56], [0.2, 3.65, 34.65], [2.66, 0.93, 34.48], [1.65, 2.26, 33.59], [3.66, 5.04, 33.59], [1.21, 5.05, 32.88], [4.11, 2.26, 32.88], [0.2, 0.94, 31.99], [2.66, 3.65, 31.82], [3.88, 0.05, 30.91], [1.43, 1.82, 30.91], [1.49, 4.5, 29.95], [3.89, 2.76, 30.06], [2.67, 0.95, 29.17], [0.19, 3.62, 28.95], [4.25, 5.11, 28.2], [1.2, 2.28, 28.04], [3.69, 2.37, 27.41], [1.75, 4.89, 27.08], [2.66, 3.48, 26.25], [0.15, 0.89, 26.41], [1.87, 1.95, 25.45], [4.23, 4.26, 25.63]], "relaxed_positions_A": [[2.55, 3.49, 7.3], [0.09, 1.95, 7.3], [4.45, 3.79, 7.21], [1.99, 1.64, 7.21], [2.39, 0.88, 8.56], [4.85, 4.56, 8.56], [4.11, 0.65, 8.58], [1.65, 4.79, 8.58], [2.0, 1.65, 9.94], [4.46, 3.79, 9.94], [0.0, 1.85, 10.16], [2.47, 3.58, 10.16], [2.46, 0.87, 11.71], [4.92, 4.57, 11.71], [4.45, 1.07, 11.91], [1.99, 4.37, 11.91], [2.4, 3.59, 13.26], [4.86, 1.85, 13.26], [4.1, 3.36, 13.26], [1.64, 2.08, 13.26], [1.99, 4.37, 14.6], [4.45, 1.07, 14.6], [4.92, 4.57, 14.79], [2.46, 0.87, 14.79], [2.46, 3.58, 16.38], [4.92, 1.85, 16.38], [4.45, 3.79, 16.57], [1.99, 1.65, 16.57], [2.4, 0.87, 17.91], [4.86, 4.57, 17.91], [4.1, 0.64, 17.91], [1.64, 4.79, 17.91], [1.99, 1.66, 19.26], [4.45, 3.78, 19.25], [4.92, 1.85, 19.46], [2.46, 3.59, 19.47], [2.47, 0.87, 21.02], [4.92, 4.57, 21.01], [4.46, 1.05, 21.22], [1.99, 4.39, 21.26], [2.4, 3.58, 22.6], [4.87, 1.82, 22.58], [4.1, 3.34, 22.53], [1.65, 2.07, 22.52], [2.03, 4.33, 23.99], [4.49, 1.06, 23.94], [0.06, 4.55, 23.87], [2.51, 0.83, 23.98], [3.71, 2.06, 46.52], [1.54, 5.28, 46.52], [0.17, 3.67, 45.56], [2.63, 0.95, 45.53], [1.55, 2.25, 44.63], [3.7, 5.08, 44.64], [1.18, 5.03, 43.82], [4.07, 2.31, 43.82], [0.17, 0.95, 42.98], [2.63, 3.67, 42.78], [3.85, 0.06, 41.91], [1.41, 1.83, 41.91], [1.4, 4.55, 41.02], [3.86, 2.78, 41.02], [2.63, 0.95, 40.12], [0.17, 3.67, 39.95], [4.08, 4.99, 39.05], [1.18, 2.34, 39.05], [3.64, 2.34, 38.35], [1.62, 5.0, 38.35], [2.63, 3.67, 37.46], [0.17, 0.95, 37.28], [1.4, 2.78, 36.38], [3.86, 4.55, 36.38], [3.86, 1.83, 35.53], [1.4, 0.06, 35.53], [0.17, 3.67, 34.63], [2.63, 0.95, 34.45], [1.62, 2.28, 33.56], [3.64, 5.06, 33.56], [1.18, 5.06, 32.85], [4.08, 2.28, 32.85], [0.17, 0.95, 31.96], [2.63, 3.67, 31.79], [3.86, 0.07, 30.89], [1.4, 1.83, 30.89], [1.46, 4.52, 29.94], [3.87, 2.77, 30.05], [2.64, 0.96, 29.13], [0.16, 3.63, 28.94], [4.24, 5.13, 28.18], [1.18, 2.31, 28.02], [3.67, 2.39, 27.41], [1.75, 4.92, 27.06], [2.64, 3.5, 26.22], [0.13, 0.92, 26.4], [1.88, 1.94, 25.45], [4.24, 4.26, 25.63]], "largest_force_eV_per_A": 0.048}, "notes_on_the_results": {"warnings": ["In the slab of YNbO₄, the elements' potentials have shifted from the bulk's by amounts that differ by 0.26 eV, and their mean places its edges."]}, "run_times": ["structure search with the learned potential PET-MAD and D3 (96 atoms): 314 s on 16 vCPUs (AMD EPYC).", "r²SCAN+rVV10 potentials and edges of a bulk crystal in our DFT code, 2 runs (12 atoms): 5 s each on 16 vCPUs (AMD EPYC).", "HSE06 band edges of a bulk crystal in our DFT code, 2 runs (12 atoms): 9 to 24 s each on 16 vCPUs (AMD EPYC, Intel Xeon).", "r²SCAN+rVV10 relaxation of a slab in our DFT code, 3 runs (48 to 96 atoms): 45 to 300 s each on 16 vCPUs (Intel Xeon).", "r²SCAN+rVV10 single point of a slab in our DFT code, 3 runs (48 to 96 atoms): 22 to 68 s each on 16 vCPUs (Intel Xeon)."]}